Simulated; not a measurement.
{"material": "Pm-3m MgPd(110) on F-43m ZnS(110)", "family": "metals on semiconductors and insulators", "design": {"substrate": "ZnS", "film": "MgPd", "fit": 1}, "method": "One abrupt interface between two stoichiometric slabs in vacuum, at 0 K, with the film strained to the substrate. Indices are on the axes of each space group's standard setting. Each crystal was relaxed beforehand in r²SCAN+rVV10 in VASP. The learned potential PET-MAD ranked its faces and endings, and with D3 chose the arrangement, and but for magnetic metals and some other magnets set the film's thinning and inner displacements and each slab's far face, which DFT holds as they are. r²SCAN+rVV10 in our DFT code (PAW, 480 eV, dipole correction) relaxed up to 6 Å on each side of the interface, and the same atoms of each slab alone, for up to three pairs of endings. The values are those of the pair with the highest work of separation less the cost of its two cuts, which is the potential's less what the bare slabs gain in DFT. Band edges are those of the unstrained bulk crystals in HSE06, plus any spin–orbit shift from r²SCAN in VASP, lined up by the atoms' potentials in each slab's middle, and followed to the interface along any field there.", "check_against_measurements": {"summary": "The barriers were compared with published measurements on 249 pairs, whatever face was measured and with a pair's two barriers related by its measured gap, and were 0.45 eV off for electrons and 0.53 for holes (root mean square), with the largest misses on wide gaps. Their differences between two substrates under one metal beat predicting none, though for electrons only narrowly without the gaps of over 5 eV, but those between two metals on one substrate didn't: they were 0.44 eV off against 0.38, though 70% of those measured at 0.2 eV or more had the right sign. The works were compared with those of 62 pairs, mostly from liquid drops on ceramics or glass and then raised by 28% (the median by which the solid metals' calculated surface energies exceed their liquids' measured surface tensions), and were 0.76 J/m² too high on average, most of all on nitrides, SiC and diamond, and their differences were worse than predicting none (1.04 against 0.54 J/m²). The dipole is unchecked. Where two metals' barriers were calculated to differ by 0.65 eV or more, the measured difference was typically a third of that, so a ranking of metals is the calculation's, and may not hold in real contacts. The 25 electron barriers that were calculated at 0.6 eV or less, with 1.5 eV or more for holes, were 0.5 eV too low on average. About a fifth of the library was added after this comparison: most of its magnets, ordered alloys and semimetals, every crystal of over 24 atoms, and those with Pr, Nd or a noble gas. Eleven electron barriers with those metals, seven of them Cr's, were then 0.77 eV off, or 0.43 without Cr on BN, which was 2.2 eV too low. Three more were stopped unfinished.", "properties": {"electron barrier": {"bar": "missed, with an error in a change of substrate of 0.63 eV, against a bar of 0.40 and 1.31 for predicting no change", "least_change_taken_as_resolved": "0.65 eV"}, "hole barrier": {"bar": "missed, with an error in a change of substrate of 0.80 eV, against a bar of 0.40 and 1.71 for predicting no change", "least_change_taken_as_resolved": "0.8 eV"}}, "failed": {"a barrier's change between two metals on one substrate": "an error of 0.44 eV, against a bar of 0.40 and 0.38 for predicting no change", "work of separation": "an error in a change of 1.04 J/m², against a bar of 0.45 and 0.54 for predicting no change"}}, "known_limit": "Against measurements of liquid metals on crystals with a gap, this method's works of separation did worse than predicting no change. They are those of ideal, clean faces, and can be many times the measured ones, above all on diamond, SiC and nitrides. Our DFT code often warns that a k-mesh, which is shifted off Γ, lacks the crystal's symmetry. For 107 bulk crystals with that warning, the HSE06 gaps were within 0.1 eV of VASP's. Its effect on the slabs is untested.", "warnings": ["Nothing tests how far the two crystals would react in time, or whether this interface could be grown. Other faces, endings or oxygen contents can give very different values."], "substrate": {"formula": "ZnS", "space_group": "F-43m", "lattice_lengths_A": [5.37, 5.37, 5.37], "face": "(110)", "cells_in_the_ending": 1, "outer_planes_before_relaxing": "ZnS, ZnS at 1.9 Å", "on_the_relaxed_bare_face": "each element's outermost atom lies at a depth of 0.0 Å for S and 0.6 Å for Zn", "hse06_gap_eV": 3.4, "r2scan_rvv10_gap_without_spin_orbit_coupling_eV": 2.7, "spin_orbit_coupling_included": true, "bare_ionisation_energy_eV": 6.79, "bare_electron_affinity_eV": 3.39}, "film": {"formula": "MgPd", "space_group": "Pm-3m", "lattice_lengths_A": [3.142, 3.142, 3.142], "face": "(110)", "cells_in_the_ending": 1, "outer_planes_before_relaxing": "MgPd, MgPd at 2.2 Å", "on_the_relaxed_bare_face": "each element's outermost atom lies at a depth of 0.0 Å for Mg and 0.3 Å for Pd", "note": "The lattice lengths are the unstrained crystal's, and the bare levels the strained film's.", "bare_work_function_eV": 4.27}, "fit": "3 cells of MgPd(110) on 2 of ZnS(110), with [1-11] along [001], in 40.8 Å² and 76 atoms; the film is strained by −1.3% and −1.3% in the plane and +1.2% along its normal", "values": {"electron_barrier_eV": 1.2, "hole_barrier_eV": 2.21, "work_of_separation_J_per_m2": 1.15, "shortest_distance_across_A": 2.48, "interface_dipole_eV": -0.31}, "standard_errors": {}, "definitions": {"electron_barrier_eV": "The substrate's conduction edge less the Fermi level.", "hole_barrier_eV": "The Fermi level less the substrate's valence edge.", "work_of_separation_J_per_m2": "The energy to part the interface into two relaxed slabs, with the film still strained.", "shortest_distance_across_A": "The shortest distance between an atom of the substrate and one of the film.", "interface_dipole_eV": "How far joining raises the film's levels against the substrate's, from where a common vacuum level puts them."}, "search": ["the learned potential PET-MAD, with D3's dispersion, relaxed 32 placings, and has a work of separation of 1.27 J/m² for this one", "ZnS ends, before relaxing and in one cell of its face, in ZnS, ZnS at 1.9 Å", "MgPd ends, before relaxing and in one cell of its face, in MgPd, MgPd at 2.2 Å"], "other_endings": [], "bonding": "shortest distance across 2.48 Å (Pd–Zn, the film's atom first); contacts within 1.17 times their covalent radii and 0.7 Å of both atoms' shortest: Pd–Zn 4.9 per nm² at 2.48–2.57 Å, Pd–S 4.9 per nm² at 2.51–2.74 Å, Mg–S 7.4 per nm² at 2.64–2.73 Å, Mg–Zn 7.4 per nm² at 2.75–3.05 Å", "structure": {"cell_A": [[0.0, 5.37, 0.0], [-7.595, 0.0, 0.0], [0.0, 0.0, 44.8]], "symbols": "Zn S Zn S Zn S Zn S Zn S Zn S Zn S Zn S Zn S Zn S Zn S Zn S Zn S Zn S Zn S Zn S Zn S Zn S Zn S Zn S Mg Pd Mg Pd Mg Pd Mg Pd Mg Pd Mg Pd Mg Pd Mg Pd Mg Pd Mg Pd Mg Pd Mg Pd Mg Pd Mg Pd Mg Pd Mg Pd Mg Pd Mg Pd", "substrate_atoms": 40, "positions_from_the_learned_potential_A": [[-1.9, 3.07, 7.63], [-0.0, 4.12, 7.07], [-3.8, 5.37, 9.01], [-1.9, 1.34, 9.11], [-1.9, 2.7, 11.02], [-3.8, 4.05, 10.97], [-0.0, 5.37, 12.89], [-1.9, 1.34, 12.89], [-1.9, 2.69, 14.79], [-0.0, 4.03, 14.79], [-3.8, 0.0, 16.68], [-1.9, 1.34, 16.68], [-1.9, 2.69, 18.58], [-3.8, 4.03, 18.58], [-3.79, 0.02, 20.45], [-1.89, 1.35, 20.5], [-1.9, 2.66, 22.41], [-3.79, 4.01, 22.32], [-3.82, 4.97, 24.39], [-1.94, 1.33, 24.33], [-5.7, 3.07, 7.63], [-3.8, 4.12, 7.07], [-7.59, 5.37, 9.01], [-5.7, 1.34, 9.11], [-5.7, 2.7, 11.02], [-7.59, 4.05, 10.97], [-3.8, 5.37, 12.89], [-5.7, 1.34, 12.89], [-5.7, 2.69, 14.79], [-3.8, 4.03, 14.79], [0.0, 0.0, 16.68], [-5.7, 1.34, 16.68], [-5.7, 2.69, 18.58], [0.0, 4.03, 18.58], [-0.02, 5.36, 20.48], [-5.71, 1.32, 20.48], [-5.7, 2.71, 22.31], [-0.01, 4.03, 22.4], [-7.52, 0.06, 24.23], [-5.64, 1.48, 24.28], [-0.28, 1.38, 37.73], [-2.81, 0.49, 37.49], [-1.55, 4.96, 35.37], [-1.55, 2.27, 35.4], [-0.28, 1.38, 33.16], [-2.81, 0.48, 33.16], [-1.53, 4.96, 30.91], [-1.53, 2.28, 30.96], [-0.27, 1.39, 28.72], [-2.81, 0.52, 28.73], [-1.6, 5.0, 26.45], [-1.49, 2.36, 26.55], [-2.81, 3.17, 37.73], [-5.34, 2.28, 37.49], [-4.08, 1.38, 35.37], [-4.08, 4.06, 35.4], [-2.81, 3.17, 33.16], [-5.35, 2.27, 33.16], [-4.08, 1.4, 30.93], [-4.07, 4.08, 30.96], [-2.78, 3.18, 28.76], [-5.33, 2.3, 28.64], [-4.02, 1.51, 26.37], [-4.09, 4.15, 26.71], [-5.35, 4.96, 37.73], [-0.28, 4.07, 37.49], [-6.61, 3.17, 35.37], [-6.61, 0.48, 35.4], [-5.35, 4.96, 33.16], [-0.28, 4.06, 33.16], [-6.61, 3.18, 30.91], [-6.62, 0.49, 30.95], [-5.35, 4.99, 28.79], [-0.26, 4.06, 28.61], [-6.55, 3.17, 26.18], [-6.59, 0.43, 26.58]], "relaxed_positions_A": [[-1.9, 3.07, 7.63], [-0.0, 4.12, 7.07], [-3.8, 5.37, 9.01], [-1.9, 1.34, 9.11], [-1.9, 2.7, 11.02], [-3.8, 4.05, 10.97], [0.0, 5.37, 12.89], [-1.9, 1.34, 12.89], [-1.9, 2.69, 14.79], [0.0, 4.03, 14.79], [-3.8, 0.0, 16.68], [-1.9, 1.34, 16.68], [-1.9, 2.69, 18.58], [-3.8, 4.03, 18.58], [-3.78, 0.02, 20.47], [-1.89, 1.35, 20.49], [-1.89, 2.65, 22.43], [-3.78, 4.01, 22.33], [-3.86, 4.99, 24.4], [-1.92, 1.3, 24.33], [-5.7, 3.07, 7.63], [-3.8, 4.12, 7.07], [-7.59, 5.37, 9.01], [-5.7, 1.34, 9.11], [-5.7, 2.7, 11.02], [-7.59, 4.05, 10.97], [-3.8, 5.37, 12.89], [-5.7, 1.34, 12.89], [-5.7, 2.69, 14.79], [-3.8, 4.03, 14.79], [0.0, 0.0, 16.68], [-5.7, 1.34, 16.68], [-5.7, 2.69, 18.58], [0.0, 4.03, 18.58], [-0.01, 5.36, 20.48], [-5.7, 1.33, 20.46], [-5.69, 2.71, 22.32], [0.0, 4.03, 22.39], [-7.5, 0.04, 24.24], [-5.63, 1.46, 24.27], [-0.3, 1.38, 37.79], [-2.83, 0.49, 37.55], [-1.56, 4.96, 35.43], [-1.56, 2.27, 35.46], [-0.3, 1.37, 33.22], [-2.83, 0.48, 33.22], [-1.55, 4.96, 30.94], [-1.54, 2.28, 31.01], [-0.29, 1.4, 28.74], [-2.83, 0.54, 28.74], [-1.6, 5.0, 26.44], [-1.48, 2.36, 26.56], [-2.83, 3.17, 37.79], [-5.36, 2.28, 37.55], [-4.1, 1.38, 35.43], [-4.09, 4.06, 35.46], [-2.83, 3.16, 33.22], [-5.36, 2.27, 33.22], [-4.09, 1.4, 30.98], [-4.08, 4.07, 31.0], [-2.78, 3.19, 28.78], [-5.34, 2.29, 28.67], [-4.03, 1.54, 26.36], [-4.11, 4.17, 26.73], [-5.36, 4.96, 37.79], [-0.3, 4.07, 37.55], [-6.63, 3.17, 35.43], [-6.63, 0.48, 35.46], [-5.36, 4.95, 33.22], [-0.3, 4.06, 33.22], [-6.62, 3.18, 30.94], [-6.64, 0.49, 31.0], [-5.37, 4.99, 28.82], [-0.26, 4.06, 28.62], [-6.55, 3.17, 26.19], [-6.6, 0.44, 26.62]], "largest_force_eV_per_A": 0.01}, "run_times": ["structure search with the learned potential PET-MAD and D3 (76 atoms): 86 s on 16 vCPUs (AMD EPYC).", "r²SCAN+rVV10 potentials and edges of a bulk crystal in our DFT code (2 atoms): 4 s on 16 vCPUs (AMD EPYC).", "HSE06 band edges of a bulk crystal in our DFT code (2 atoms): 9 s on 16 vCPUs (Intel Xeon).", "r²SCAN+rVV10 relaxation of a slab in our DFT code, 3 runs (36 to 76 atoms): 25 to 308 s each on 16 vCPUs (Intel Xeon).", "r²SCAN+rVV10 single point of a slab in our DFT code, 3 runs (36 to 76 atoms): 31 to 110 s each on 16 vCPUs (Intel Xeon)."]}